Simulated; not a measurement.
{"reaction": "Ni(CH2CHCH2)Cp + In(CH3)3 → Ni(CH3)Cp + In(CH2CHCH2)(CH3)2", "what": "Exchange of ligands in the gas: CH2CHCH2 on Ni changes places with CH3 on the In of In(CH3)3.", "abbreviations": {"Cp": "cyclopentadienyl, C5H5", "CH2CHCH2": "allyl"}, "about": "One reaction of two uncharged molecules in the gas. The first is a precursor for atomic layer or chemical vapour deposition, a fragment of one or the product of its earlier exchanges, and the other a co-reactant, etchant, by-product or radical that it may meet. Such reactions run where doses overlap, and are only analogues of those on a surface. The reaction was listed by rule, so the same pair may react faster in another way, and its molecules may never have been made. Each is taken as a monomer, though some, such as BH3 and many of Al's, dimerise. Formulas show which atoms are joined, and no multiple bonds.", "method": {"program": "PySCF 2.15.1, in Gaussian basis sets with density fitting. Elements beyond Kr have scalar-relativistic core potentials, and lighter ones no relativity.", "search": "The learned potential OrbMol-v2 searched each molecule's shapes, conformers and spins. It sought the path from random guesses with the bonds half made, and by drawing the free molecules together, and followed each saddle down on both sides. Isomers of one complex are taken to interconvert freely.", "structures": "The lowest few forms of each molecule and the lowest path's saddles were relaxed in ωB97X-D3(BJ), in def2-TZVP with def2-SVP on C and H. So were that path's intermediates, and the reactants' complex and the deepest one where the potential binds them by over 34 kJ/mol, in one whole spin. That functional also gave the harmonic vibrations (by finite differences), the dipoles, the Mayer bond orders and the Hirshfeld charges, whose free atoms are spherical, spin-restricted Hartree–Fock ones.", "energies": "Single points on those structures in def2-TZVPD, with no counterpoise correction. ωB97M-V is the main method, and each molecule has the spin that is lowest in it. Open shells are unrestricted, and so is a singlet saddle, pair's complex or molecule with a partly filled d shell, where ωB97X-D3(BJ) finds that lower. Those states were tested for stability only in that functional, from which the others start. The d⁰ molecules of Cr, Ru and Os were tested too, unless a doubt says otherwise, but are taken as open shells only where all four functionals prefer that by 8 kJ/mol or more, since exact exchange favours it. Other singlet molecules are restricted and untested. r²SCAN has no exact exchange, and usually puts barriers too low. Spin–orbit coupling is left out, but for the levels of free O, OH and halogen atoms, which are from separate first-order PBE0 runs in our DFT code.", "CCSD(T)": "On restricted Hartree–Fock orbitals with a frozen core, in def2-TZVPP, plus MP2's change on going to def2-QZVPP. It isn't extrapolated to a complete basis. Transition metals' outer s and p shells, and the d shells of Ga to Br and In to I, are correlated in these valence bases with no counterpoise correction, which overbinds their saddles and complexes (by up to 26 kJ/mol, or 39%, in a few tests in MP2).", "thermal_terms": "Ideal gases at 1 bar, of rigid rotors with unscaled harmonic vibrations, each in one conformer. The entropy of modes under about 100 cm⁻¹ is damped by Grimme's formula. All the methods share these terms.", "rates": "Transition-state theory from the free reactants over each saddle, with Eckart's tunnelling. That is in series with their meeting, as hard spheres 5 Å across, and with the products' parting, by detailed balance with such a meeting (or for a single product, with its falling apart at kT/h). They're forward rates, in the limit of high pressure, with any complex in a steady state. An error of 10 kJ/mol changes one eightfold at 300 °C. The shared entropies' error can be tenfold too, and isn't in the spread."}, "known_errors": ["Against measurements on small molecules, ωB97M-V missed three of our five marks. Its reaction enthalpies are off by 7 kJ/mol on average (8%) in 27 cases with no transition metal, which passed, and by 20 (24%) in 14 with one, which missed. Its 16 rates of abstraction are off threefold on average, which passed. Its 12 other rates are off twentyfold, and their changes between like cases by 106%, which missed. The worst are its only two of transition metals: Ti(NMe2)4 with NH3 is ten million times too slow, for no known reason, and Fe(CO)4 with H2, which changes spin, 20,000 times too fast. Its 20 activation energies are off by 7 kJ/mol (42%), which missed. In that order CCSD(T), which lacks that Ti case, is off by 6%, 16%, elevenfold, eightfold and 21%. Four more cases have no calculated rate. Nearly all the rates are of silanes and germanes, and none is of Mo, W, Ru, Rh or Ir, nor of an exchange between centres, a silylation, an addition to an oxo or a transfer of O.", "In 47 random cases with a rate, most of them small, a separate search from other random starts gave one over ten times higher in 1 (2%), by 300,000 times, and over ten times lower in 2.", "DFT refines only the potential's lowest saddle for a stage, unless that fails. "], "molecules": {"Ni(CH2CHCH2)Cp": {"spin": "singlet", "reacting_bonds": ["Ni–C 1.94 Å, order 0.55; summed over that group's 3 donor atoms, 1.96"], "charges_e": ["Ni +0.10"], "dipole_D": 0.98, "symmetry_number": 1}, "In(CH3)3": {"spin": "singlet", "reacting_bonds": ["In–C 2.15 Å, order 1.03"], "charges_e": ["In +0.60"], "dipole_D": 0.01, "symmetry_number": 6}, "Ni(CH3)Cp": {"spin": "triplet", "other_spins_over_it_kJ_mol": {"singlet, as one determinant that mixes spins (⟨S²⟩ is 0.85 in ωB97M-V), so the pure spin's gap can be twice this": {"ωB97M-V": 40.9, "PW6B95-D3(BJ)": 37.6, "PBE0-D3(BJ)": 38.9, "r²SCAN-D4": 29.3}}, "reacting_bonds": ["Ni–C 1.95 Å, order 1.05"], "charges_e": ["Ni +0.28"], "dipole_D": 1.49, "symmetry_number": 1}, "In(CH2CHCH2)(CH3)2": {"spin": "singlet", "reacting_bonds": ["In–C 2.18 Å, order 0.87; summed over that group's 3 donor atoms, 1.17"], "charges_e": ["In +0.56"], "dipole_D": 0.64, "symmetry_number": 1}}, "reaction_enthalpy_at_298_K_kJ_mol": {"ωB97M-V": 102.9, "PW6B95-D3(BJ)": 103.8, "PBE0-D3(BJ)": 101.2, "r²SCAN-D4": 142.7, "CCSD(T)": 163.3, "range": "62.1 kJ/mol, 51% of their mean size", "signs": "agree"}, "of_which_zero_point_kJ_mol": -4.7, "reaction_entropy_at_298_K_J_mol_K": 43.2, "ωB97M-V_reaction_free_energy_at_1_bar_kJ_mol": {"100 °C": 87.1, "200 °C": 83.4, "300 °C": 79.7, "400 °C": 76.1}, "paths": [{"whole_spin": "singlet", "tries": 104, "path": "The lowest found. A lower one may exist.", "stages": [{"saddle_between": "the reactants' complex and the products' complex, by descents on the potential, whose saddle is like this one", "imaginary_mode_cm-1": "206i", "enthalpy_over_the_free_reactants_at_298_K_kJ_mol": {"ωB97M-V": 64.9, "PW6B95-D3(BJ)": 64.9, "PBE0-D3(BJ)": 70.1, "r²SCAN-D4": 69.9, "range": "5.2 kJ/mol, 8% of their mean size", "signs": "agree"}, "of_which_zero_point_kJ_mol": 4.6, "entropy_at_298_K_J_mol_K": -196.6, "parting": ["Ni–C 2.31 Å, order 0.26; summed over that group's 3 donor atoms, 0.76", "In–C 3.28 Å, order 0.04"], "forming": ["Ni–C 1.91 Å, order 1.01", "In–C 2.29 Å, order 0.63; summed over that group's 3 donor atoms, 0.66"], "other_bonds_between_the_two": ["Ni–In 2.56 Å, order 0.23", "C–In 2.86 Å, order 0.17"], "charge_on_the_first_reactants_atoms_e": 0.01, "structure_Å": "Ni 0.00 0.00 0.00; C 0.04 -2.51 -1.03; H -1.02 -2.53 -1.25; H 0.45 -3.31 -0.41; C 0.85 -1.54 -1.50; H 1.92 -1.60 -1.26; C 0.44 -0.36 -2.32; H -0.51 -0.53 -2.85; H 1.23 -0.16 -3.07; C 1.91 0.78 0.90; H 2.83 0.99 0.37; C 1.60 -0.44 1.59; H 2.23 -1.33 1.61; C 0.32 -0.32 2.15; H -0.22 -1.08 2.71; C -0.20 0.97 1.77; H -1.15 1.38 2.09; C 0.84 1.69 1.09; H 0.83 2.76 0.84; In 0.36 1.85 -1.73; C -1.45 2.94 -2.08; H -1.82 3.37 -1.13; H -2.24 2.27 -2.47; H -1.30 3.76 -2.79; C -1.90 -0.02 -0.26; H -2.12 -0.38 -1.27; H -2.35 0.98 -0.14; H -2.34 -0.70 0.48; C 2.32 2.73 -1.97; H 2.37 3.32 -2.89; H 3.10 1.95 -2.02; H 2.57 3.40 -1.13"}], "lowest_complexes_found": [{"what": "the reactants' complex", "enthalpy_over_the_free_reactants_at_298_K_kJ_mol": {"ωB97M-V": -32.8, "PW6B95-D3(BJ)": -33.8, "PBE0-D3(BJ)": -26.5, "r²SCAN-D4": -30.6, "range": "7.3 kJ/mol, 24% of their mean size", "signs": "agree"}, "entropy_at_298_K_J_mol_K": -197.9, "parting": ["Ni–C 1.96 Å, order 0.58; summed over that group's 3 donor atoms, 2.02", "In–C 2.16 Å, order 1.03"], "forming": ["Ni–C 3.76 Å, order 0.00", "In–C 3.44 Å, order 0.00"], "charge_on_the_first_reactants_atoms_e": 0.16}]}, {"whole_spin": "triplet", "tries": 88, "path": "The lowest found. A lower one may exist.", "stages": [{"no_barrier": "On the potential the free reactants can fall together into an intermediate with both the old and the new bonds with no barrier. ωB97X-D3(BJ) single points at 14 places on that approach, from +71 to -5 kJ/mol over those molecules in their lowest spins, show none over 4 kJ/mol, though one between two of them wouldn't show, and that functional and basis tend to bind more than ωB97M-V does."}, {"no_saddle_in_DFT": "On the potential the free products can fall together into an intermediate with both the old and the new bonds with no barrier. ωB97X-D3(BJ) single points at 18 places on that approach, from -16 to -113 kJ/mol over those molecules in their lowest spins, rise by 7 kJ/mol, so there may be a barrier of up to about that, but a search from their top found no saddle of this reaction."}]}], "rates": {"whole_spin": "triplet", "no_saddle": "The methods enter only by the reaction's free energy, so their agreement says nothing of the rate's error.", "°C": [100, 200, 300, 400], "log10_rate_constant_cm3_per_molecule_and_s": {"ωB97M-V": [-21.8, -18.8, -16.8, -15.4], "PW6B95-D3(BJ)": [-21.9, -18.9, -16.9, -15.5], "PBE0-D3(BJ)": [-21.6, -18.6, -16.6, -15.3], "r²SCAN-D4": [-27.4, -23.2, -20.4, -18.5], "CCSD(T)": [-30.3, -25.4, -22.3, -20.1], "range": [8.7, 6.8, 5.7, 4.8]}, "ωB97M-V_log10_chance_per_collision": [-12.2, -9.2, -7.3, -5.9], "ωB97M-V_limited_at_300_°C_by": "the products' parting, so this is only a ceiling, and the need to line up can make the real rate far lower"}, "doubts": ["Some of these results are doubtful; see the notes after them."], "notes_on_the_results": {"doubts": ["CCSD(T) is unsure for Ni(CH2CHCH2)Cp, whose T1 diagnostic is 0.048.", "CCSD(T) is unsure for Ni(CH3)Cp, whose T1 diagnostic is 0.047.", "On the potential the singlet saddle's descent towards the reactants stops in a strained form, about 23 kJ/mol over them. The way between the two wasn't sought, so the barrier may be higher.", "A stage of the triplet path has no saddle in DFT, and its rate takes that stage to be no bottleneck.", "The rate is the triplet path's, which the reactants in their lowest spins can reach only by a change of spin. That crossing wasn't calculated, and can make it far slower.", "The singlet path, which the reactants enter with no crossing, gives a log10 rate constant of -22.2 at 300 °C in ωB97M-V, which is what would remain if they never crossed on the way in."]}, "run_times": ["search over shapes, conformers and spins, with the learned potential OrbMol-v2, 4 runs (13 to 19 atoms): 17 to 191 s each on 4 vCPUs (AMD EPYC).", "ωB97X-D3(BJ) relaxations and vibrations, and single points in four functionals, in PySCF, 3 runs (15 to 19 atoms): 774 to 1,554 s each on 8 vCPUs (AMD EPYC, Intel Xeon).", "ωB97X-D3(BJ) relaxations and vibrations, and single points in four functionals, in PySCF (13 atoms): 356 s on 4 vCPUs (AMD EPYC).", "search for a reaction's path, with the learned potential OrbMol-v2, 2 runs (32 atoms): 786 to 1,771 s each on 16 vCPUs (Intel Xeon).", "ωB97X-D3(BJ) saddle search and vibrations, and single points in four functionals, in PySCF (32 atoms): 5,290 s on 16 vCPUs (Intel Xeon).", "ωB97X-D3(BJ) relaxation of a complex, its vibrations, and single points in four functionals, in PySCF (32 atoms): 5,779 s on 16 vCPUs (Intel Xeon).", "ωB97X-D3(BJ) single points along a path, in PySCF (32 atoms): 2,477 s on 16 vCPUs (AMD EPYC).", "ωB97X-D3(BJ) single points along a path, and a saddle search from its top, in PySCF (32 atoms): 25,285 s on 16 vCPUs (Intel Xeon).", "CCSD(T) in a triple-zeta basis, and MP2 in that and a quadruple-zeta one, in PySCF, 2 runs (15 to 19 atoms): 6,221 to 19,012 s each on 32 vCPUs (AMD EPYC).", "CCSD(T) in a triple-zeta basis, and MP2 in that and a quadruple-zeta one, in PySCF (13 atoms): 517 s on 8 vCPUs (AMD EPYC).", "CCSD(T) in a triple-zeta basis, and MP2 in that and a quadruple-zeta one, in PySCF (17 atoms): 2,134 s on 16 vCPUs (AMD EPYC)."]}